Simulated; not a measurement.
{"material": "P6₃/mcm Nb₅N₆(10-10) on Pna2₁ MgSiN₂(010)", "family": "metals on semiconductors and insulators", "design": {"substrate": "MgSiN2", "film": "Nb5N6", "fit": 1}, "method": "One abrupt interface between two stoichiometric slabs in vacuum, at 0 K, with the film strained to the substrate. Indices are on the axes of each space group's standard setting. Each crystal was relaxed beforehand in r²SCAN+rVV10 in VASP. The learned potential PET-MAD ranked its faces and endings, and with D3 chose the arrangement, and but for magnetic metals and some other magnets set the film's thinning and inner displacements and each slab's far face, which DFT holds as they are. r²SCAN+rVV10 in our DFT code (PAW, 480 eV, dipole correction) relaxed up to 6 Å on each side of the interface, and the same atoms of each slab alone, for up to three pairs of endings. The values are those of the pair with the highest work of separation less the cost of its two cuts, which is the potential's less what the bare slabs gain in DFT. Band edges are those of the unstrained bulk crystals in HSE06, plus any spin–orbit shift from r²SCAN in VASP, lined up by the atoms' potentials in each slab's middle, and followed to the interface along any field there.", "check_against_measurements": {"summary": "The barriers were compared with published measurements on 249 pairs, whatever face was measured and with a pair's two barriers related by its measured gap, and were 0.45 eV off for electrons and 0.53 for holes (root mean square), with the largest misses on wide gaps. Their differences between two substrates under one metal beat predicting none, though for electrons only narrowly without the gaps of over 5 eV, but those between two metals on one substrate didn't: they were 0.44 eV off against 0.38, though 70% of those measured at 0.2 eV or more had the right sign. The works were compared with those of 62 pairs, mostly from liquid drops on ceramics or glass and then raised by 28% (the median by which the solid metals' calculated surface energies exceed their liquids' measured surface tensions), and were 0.76 J/m² too high on average, most of all on nitrides, SiC and diamond, and their differences were worse than predicting none (1.04 against 0.54 J/m²). The dipole is unchecked. Where two metals' barriers were calculated to differ by 0.65 eV or more, the measured difference was typically a third of that, so a ranking of metals is the calculation's, and may not hold in real contacts. The 25 electron barriers that were calculated at 0.6 eV or less, with 1.5 eV or more for holes, were 0.5 eV too low on average. About a fifth of the library was added after this comparison: most of its magnets, ordered alloys and semimetals, every crystal of over 24 atoms, and those with Pr, Nd or a noble gas. Eleven electron barriers with those metals, seven of them Cr's, were then 0.77 eV off, or 0.43 without Cr on BN, which was 2.2 eV too low. Three more were stopped unfinished.", "properties": {"electron barrier": {"bar": "missed, with an error in a change of substrate of 0.63 eV, against a bar of 0.40 and 1.31 for predicting no change", "least_change_taken_as_resolved": "0.65 eV"}, "hole barrier": {"bar": "missed, with an error in a change of substrate of 0.80 eV, against a bar of 0.40 and 1.71 for predicting no change", "least_change_taken_as_resolved": "0.8 eV"}}, "failed": {"a barrier's change between two metals on one substrate": "an error of 0.44 eV, against a bar of 0.40 and 0.38 for predicting no change", "work of separation": "an error in a change of 1.04 J/m², against a bar of 0.45 and 0.54 for predicting no change"}}, "known_limit": "Against measurements of liquid metals on crystals with a gap, this method's works of separation did worse than predicting no change. They are those of ideal, clean faces, and can be many times the measured ones, above all on diamond, SiC and nitrides.", "warnings": ["Nothing tests how far the two crystals would react in time, or whether this interface could be grown. Other faces, endings or oxygen contents can give very different values."], "substrate": {"formula": "MgSiN2", "space_group": "Pna2_1", "lattice_lengths_A": [5.261, 6.445, 4.974], "face": "(010)", "cells_in_the_ending": 1, "outer_planes_before_relaxing": "MgSiN, N at 0.4 Å, MgSiN at 1.7 Å, N at 2.0 Å", "on_the_relaxed_bare_face": "each element's outermost atom lies at a depth of 0.0 Å for N, 0.2 Å for Mg and 0.5 Å for Si", "hse06_gap_eV": 5.59, "r2scan_rvv10_gap_without_spin_orbit_coupling_eV": 4.77, "spin_orbit_coupling_included": false, "bare_ionisation_energy_eV": 6.5, "bare_electron_affinity_eV": 0.91}, "film": {"formula": "Nb5N6", "space_group": "P6_3/mcm", "lattice_lengths_A": [5.2, 5.2, 10.387], "face": "(10-10)", "cells_in_the_ending": 1, "outer_planes_before_relaxing": "Nb₄N₄, Nb₄N₄ at 1.5 Å", "on_the_relaxed_bare_face": "each element's outermost atom lies at a depth of 0.0 Å for N and 0.2 Å for Nb", "note": "The lattice lengths are the unstrained crystal's, and the bare levels the strained film's.", "bare_work_function_eV": 3.61}, "fit": "1 cell of Nb₅N₆(10-10) on 2 of MgSiN₂(010), with [1-210] along [100], in 52.3 Å² and 162 atoms; the film is strained by +1.2% and −4.2% in the plane and +1.5% along its normal", "values": {"electron_barrier_eV": 2.64, "hole_barrier_eV": 2.95, "work_of_separation_J_per_m2": 3.09, "shortest_distance_across_A": 2.08, "interface_dipole_eV": 0.05}, "standard_errors": {"work_of_separation_J_per_m2": 0.1, "electron_barrier_eV": 0.03, "hole_barrier_eV": 0.03, "interface_dipole_eV": 0.04, "shortest_distance_across_A": 0.01}, "definitions": {"electron_barrier_eV": "The substrate's conduction edge less the Fermi level.", "hole_barrier_eV": "The Fermi level less the substrate's valence edge.", "work_of_separation_J_per_m2": "The energy to part the interface into two relaxed slabs, with the film still strained.", "shortest_distance_across_A": "The shortest distance between an atom of the substrate and one of the film.", "interface_dipole_eV": "How far joining raises the film's levels against the substrate's, from where a common vacuum level puts them.", "standard_errors": "Rough allowances for tied endings, a field in a slab, charge in r²SCAN's bands or a semimetal's gap on the k-mesh. They aren't statistical, and leave out the method's own error."}, "search": ["the learned potential PET-MAD, with D3's dispersion, relaxed 64 placings of 6 pairs of endings, and has a work of separation of 3.26 J/m² for this one", "MgSiN₂ ends, before relaxing and in one cell of its face, in MgSiN, N at 0.4 Å, MgSiN at 1.7 Å, N at 2.0 Å", "Nb₅N₆ ends, before relaxing and in one cell of its face, in Nb₄N₄, Nb₄N₄ at 1.5 Å"], "other_endings": ["in the same DFT with MgSiN₂ ending in another arrangement of the same planes, which ranks 0.02 J/m² behind: electron barrier 2.70 eV, hole barrier 2.89 eV, dipole −0.03 eV and work of separation 2.90 J/m², with a bare ionisation energy of 6.52 eV for MgSiN₂ and Nb–N nearest across (its joined cell's furthest atom, of Mg, moved 0.22 Å)", "in the same DFT with Nb₅N₆ ending in Nb₂N₄, Nb₄N₄ at 1.5 Å, Nb₄N₄ at 3.0 Å, which ranks 0.66 J/m² behind: electron barrier 3.01 eV, hole barrier 2.58 eV, dipole −0.18 eV and work of separation 2.43 J/m², with a bare work function of 3.75 eV for Nb₅N₆ and N–Si nearest across (its joined cell's furthest atom, of N, moved 1.16 Å)", "another pair of endings ties with the first, in this ranking or in the potential's alone, so its values could have come first"], "bonding": "shortest distance across 2.08 Å (Nb–N, the film's atom first); contacts within 1.17 times their covalent radii and 0.7 Å of both atoms' shortest: Nb–N 11.5 per nm² at 2.08–2.55 Å, N–Mg 7.6 per nm² at 2.22–2.45 Å, Nb–Si 3.8 per nm² at 2.51–2.78 Å", "structure": {"cell_A": [[0.0, 5.261, 0.0], [-9.948, 0.0, 0.0], [0.0, 0.0, 46.08]], "symbols": "N Mg Si N N Si Mg N N Mg Si N N Si Mg N N Mg Si N N Si Mg N N Mg Si N N Si Mg N N Mg Si N N Si Mg N N Mg Si N N Si Mg N N Mg Si N N Si Mg N N Mg Si N N Si Mg N N Mg Si N N Si Mg N N Mg Si N N Si Mg N N Mg Si N N Si Mg N N Mg Si N N Si Mg N Nb Nb N N N N Nb Nb Nb Nb N N N N N N N N Nb Nb Nb Nb Nb Nb N N N N Nb Nb Nb Nb N N N N N N N N Nb Nb Nb Nb Nb Nb N N N N Nb Nb Nb Nb N N N N N N N N Nb Nb Nb Nb", "substrate_atoms": 96, "positions_from_the_learned_potential_A": [[-4.31, 2.89, 7.09], [-0.05, 4.76, 7.25], [-2.77, 3.14, 7.57], [-2.06, 4.68, 7.51], [-2.09, 2.05, 8.69], [-2.56, 0.37, 8.88], [-0.03, 2.17, 8.86], [-4.28, 0.26, 9.07], [-1.8, 5.02, 10.32], [-2.49, 3.08, 10.52], [-0.07, 4.89, 10.5], [-4.6, 3.2, 10.69], [-4.59, 0.58, 11.91], [-0.06, 2.26, 12.11], [-2.49, 0.44, 12.13], [-1.79, 2.37, 12.3], [-4.28, 2.89, 13.53], [-0.0, 4.82, 13.71], [-2.55, 3.0, 13.73], [-2.1, 4.69, 13.92], [-2.1, 2.06, 15.14], [-2.55, 0.37, 15.33], [-0.0, 2.19, 15.35], [-4.28, 0.26, 15.52], [-1.79, 5.0, 16.76], [-2.49, 3.07, 16.93], [-0.06, 4.89, 16.95], [-4.59, 3.2, 17.14], [-4.59, 0.57, 18.36], [-0.06, 2.26, 18.55], [-2.49, 0.44, 18.57], [-1.79, 2.37, 18.75], [-4.28, 2.89, 19.98], [-0.03, 4.81, 20.13], [-2.55, 2.98, 20.18], [-2.11, 4.67, 20.38], [-2.09, 2.02, 21.6], [-2.56, 0.34, 21.8], [-9.94, 2.18, 21.77], [-4.29, 0.29, 21.94], [-1.83, 4.94, 23.26], [-2.46, 2.96, 23.42], [-0.08, 4.88, 23.37], [-4.55, 3.28, 23.51], [-4.79, 0.68, 24.74], [-9.92, 2.19, 24.89], [-2.74, 0.23, 25.15], [-1.68, 2.03, 25.27], [-9.28, 2.89, 7.09], [-5.02, 4.76, 7.25], [-7.74, 3.14, 7.57], [-7.04, 4.68, 7.51], [-7.06, 2.05, 8.69], [-7.53, 0.37, 8.88], [-5.01, 2.17, 8.86], [-9.26, 0.26, 9.07], [-6.77, 5.02, 10.32], [-7.46, 3.08, 10.52], [-5.04, 4.89, 10.5], [-9.57, 3.2, 10.69], [-9.57, 0.58, 11.91], [-5.04, 2.26, 12.11], [-7.46, 0.44, 12.13], [-6.77, 2.37, 12.3], [-9.25, 2.89, 13.53], [-4.98, 4.82, 13.71], [-7.53, 3.0, 13.73], [-7.08, 4.69, 13.92], [-7.08, 2.06, 15.14], [-7.53, 0.37, 15.33], [-4.98, 2.19, 15.35], [-9.25, 0.26, 15.52], [-6.77, 5.0, 16.76], [-7.46, 3.07, 16.93], [-5.04, 4.89, 16.95], [-9.57, 3.2, 17.14], [-9.57, 0.57, 18.36], [-5.04, 2.26, 18.55], [-7.46, 0.44, 18.57], [-6.77, 2.37, 18.75], [-9.25, 2.89, 19.98], [-4.98, 4.82, 20.14], [-7.53, 3.01, 20.16], [-7.09, 4.69, 20.35], [-7.1, 2.07, 21.58], [-7.57, 0.38, 21.75], [-4.98, 2.2, 21.77], [-9.3, 0.24, 21.93], [-6.82, 5.03, 23.16], [-7.4, 3.07, 23.38], [-5.1, 4.96, 23.33], [-9.53, 3.21, 23.59], [-9.42, 0.56, 24.7], [-4.97, 2.45, 24.99], [-7.47, 5.26, 25.15], [-6.53, 3.21, 25.37], [-0.24, 0.71, 38.99], [-5.22, 4.58, 38.99], [-3.95, 0.8, 38.99], [-1.51, 4.5, 38.99], [-8.92, 4.5, 38.99], [-6.48, 0.8, 38.98], [-0.24, 3.49, 37.61], [-5.21, 1.81, 37.61], [-7.7, 0.02, 37.67], [-2.73, 0.02, 37.66], [-3.94, 3.55, 37.59], [-8.92, 1.74, 37.59], [-6.49, 3.55, 37.59], [-1.51, 1.74, 37.59], [-1.51, 4.35, 36.09], [-6.48, 0.94, 36.09], [-8.92, 4.35, 36.09], [-3.95, 0.94, 36.09], [-7.7, 2.65, 36.04], [-2.73, 2.64, 36.04], [-5.21, 4.44, 36.01], [-0.24, 0.85, 36.01], [-0.24, 3.55, 34.53], [-5.22, 1.74, 34.52], [-3.92, 3.51, 34.54], [-1.53, 1.79, 34.54], [-8.9, 1.79, 34.54], [-6.51, 3.51, 34.54], [-0.25, 0.87, 33.06], [-5.21, 4.42, 33.06], [-7.7, 2.65, 33.02], [-2.72, 2.65, 33.02], [-3.93, 0.91, 32.99], [-8.9, 4.38, 32.99], [-6.51, 0.91, 32.99], [-1.52, 4.38, 33.0], [-1.53, 1.75, 31.54], [-6.5, 3.55, 31.53], [-8.9, 1.75, 31.54], [-3.93, 3.55, 31.53], [-7.7, 0.02, 31.5], [-2.73, 0.02, 31.5], [-5.22, 1.81, 31.46], [-0.24, 3.49, 31.46], [-0.25, 0.92, 29.99], [-5.22, 4.38, 29.96], [-3.94, 0.88, 29.99], [-1.51, 4.4, 30.01], [-8.92, 4.4, 30.0], [-6.48, 0.9, 30.01], [-0.26, 3.49, 28.47], [-5.22, 1.8, 28.47], [-7.68, 0.01, 28.53], [-2.66, 0.05, 28.52], [-3.96, 3.6, 28.39], [-8.94, 1.71, 28.42], [-6.47, 3.53, 28.38], [-1.52, 1.78, 28.38], [-1.61, 4.42, 26.88], [-6.61, 0.88, 26.97], [-8.85, 4.39, 27.02], [-3.86, 0.91, 27.12], [-7.73, 2.69, 27.0], [-2.74, 2.71, 26.93], [-5.18, 4.53, 26.87], [-0.22, 0.72, 26.92]], "relaxed_positions_A": [[-4.31, 2.89, 7.09], [-0.05, 4.76, 7.25], [-2.77, 3.14, 7.57], [-2.06, 4.68, 7.51], [-2.09, 2.05, 8.69], [-2.56, 0.37, 8.88], [-0.03, 2.17, 8.86], [-4.28, 0.26, 9.07], [-1.8, 5.02, 10.32], [-2.49, 3.08, 10.52], [-0.07, 4.89, 10.5], [-4.6, 3.2, 10.69], [-4.59, 0.58, 11.91], [-0.06, 2.26, 12.11], [-2.49, 0.44, 12.13], [-1.79, 2.37, 12.3], [-4.28, 2.89, 13.53], [-0.0, 4.82, 13.71], [-2.55, 3.0, 13.73], [-2.1, 4.69, 13.92], [-2.1, 2.06, 15.14], [-2.55, 0.37, 15.33], [-0.0, 2.19, 15.35], [-4.28, 0.26, 15.52], [-1.79, 5.0, 16.76], [-2.49, 3.07, 16.93], [-0.06, 4.89, 16.95], [-4.59, 3.2, 17.14], [-4.59, 0.57, 18.36], [-0.06, 2.26, 18.55], [-2.49, 0.44, 18.57], [-1.79, 2.37, 18.75], [-4.28, 2.89, 19.98], [-0.03, 4.81, 20.14], [-2.55, 2.98, 20.19], [-2.11, 4.67, 20.39], [-2.09, 2.02, 21.61], [-2.56, 0.33, 21.81], [-9.94, 2.18, 21.78], [-4.29, 0.29, 21.95], [-1.83, 4.93, 23.26], [-2.46, 2.95, 23.46], [-0.09, 4.87, 23.38], [-4.57, 3.27, 23.53], [-4.77, 0.68, 24.78], [-9.89, 2.2, 24.92], [-2.71, 0.22, 25.19], [-1.66, 2.03, 25.31], [-9.28, 2.89, 7.09], [-5.02, 4.76, 7.25], [-7.74, 3.14, 7.57], [-7.04, 4.68, 7.51], [-7.06, 2.05, 8.69], [-7.53, 0.37, 8.88], [-5.01, 2.17, 8.86], [-9.26, 0.26, 9.07], [-6.77, 5.02, 10.32], [-7.46, 3.08, 10.52], [-5.04, 4.89, 10.5], [-9.57, 3.2, 10.69], [-9.57, 0.58, 11.91], [-5.04, 2.26, 12.11], [-7.46, 0.44, 12.13], [-6.77, 2.37, 12.3], [-9.25, 2.89, 13.53], [-4.98, 4.82, 13.71], [-7.53, 3.0, 13.73], [-7.08, 4.69, 13.92], [-7.08, 2.06, 15.14], [-7.53, 0.37, 15.33], [-4.98, 2.19, 15.35], [-9.25, 0.26, 15.52], [-6.77, 5.0, 16.76], [-7.46, 3.07, 16.93], [-5.04, 4.89, 16.95], [-9.57, 3.2, 17.14], [-9.57, 0.57, 18.36], [-5.04, 2.26, 18.55], [-7.46, 0.44, 18.57], [-6.77, 2.37, 18.75], [-9.25, 2.89, 19.98], [-4.98, 4.82, 20.15], [-7.53, 3.01, 20.17], [-7.09, 4.7, 20.35], [-7.1, 2.07, 21.59], [-7.56, 0.38, 21.76], [-4.98, 2.21, 21.78], [-9.3, 0.24, 21.94], [-6.82, 5.03, 23.17], [-7.4, 3.08, 23.39], [-5.1, 4.96, 23.36], [-9.53, 3.2, 23.57], [-9.44, 0.54, 24.7], [-4.98, 2.45, 25.03], [-7.51, 5.27, 25.18], [-6.54, 3.27, 25.4], [-0.18, 0.74, 39.02], [-5.15, 4.6, 39.02], [-3.89, 0.82, 39.02], [-1.45, 4.52, 39.02], [-8.86, 4.52, 39.02], [-6.42, 0.82, 39.01], [-0.18, 3.51, 37.64], [-5.15, 1.83, 37.64], [-7.64, 0.04, 37.7], [-2.67, 0.04, 37.69], [-3.88, 3.57, 37.62], [-8.85, 1.76, 37.62], [-6.43, 3.58, 37.62], [-1.45, 1.76, 37.62], [-1.45, 4.37, 36.12], [-6.42, 0.96, 36.12], [-8.86, 4.37, 36.12], [-3.89, 0.96, 36.12], [-7.64, 2.67, 36.07], [-2.67, 2.67, 36.07], [-5.15, 4.46, 36.04], [-0.18, 0.87, 36.04], [-0.18, 3.57, 34.55], [-5.15, 1.77, 34.55], [-3.86, 3.53, 34.57], [-1.47, 1.81, 34.57], [-8.84, 1.81, 34.57], [-6.44, 3.53, 34.57], [-0.18, 0.9, 33.09], [-5.15, 4.44, 33.09], [-7.64, 2.67, 33.05], [-2.66, 2.67, 33.04], [-3.87, 0.94, 33.02], [-8.84, 4.41, 33.02], [-6.45, 0.93, 33.02], [-1.46, 4.41, 33.02], [-1.47, 1.78, 31.55], [-6.45, 3.57, 31.55], [-8.84, 1.77, 31.55], [-3.86, 3.56, 31.55], [-7.64, 0.04, 31.53], [-2.67, 0.04, 31.53], [-5.16, 1.82, 31.48], [-0.18, 3.52, 31.48], [-0.19, 0.97, 30.02], [-5.16, 4.37, 29.99], [-3.87, 0.87, 30.02], [-1.47, 4.42, 30.03], [-8.85, 4.46, 30.02], [-6.43, 0.91, 30.03], [-0.22, 3.5, 28.51], [-5.19, 1.83, 28.5], [-7.57, 0.02, 28.52], [-2.6, 0.06, 28.5], [-3.92, 3.6, 28.43], [-8.89, 1.74, 28.47], [-6.47, 3.52, 28.48], [-1.49, 1.82, 28.46], [-1.54, 4.42, 26.88], [-6.56, 0.93, 26.96], [-8.8, 4.42, 27.08], [-3.82, 0.9, 27.15], [-7.7, 2.7, 27.03], [-2.69, 2.73, 26.97], [-5.17, 4.54, 26.86], [-0.19, 0.76, 26.96]], "largest_force_eV_per_A": 0.076}, "run_times": ["structure search with the learned potential PET-MAD and D3 (162 atoms): 512 s on 16 vCPUs (AMD EPYC).", "r²SCAN+rVV10 potentials and edges of a bulk crystal in our DFT code (16 atoms): 6 s on 16 vCPUs (AMD EPYC).", "HSE06 band edges of a bulk crystal in our DFT code (16 atoms): 16 s on 16 vCPUs (AMD EPYC).", "r²SCAN+rVV10 relaxation of a slab in our DFT code, 7 runs (66 to 162 atoms): 79 to 1,054 s each on 16 vCPUs (AMD EPYC, Intel Xeon).", "r²SCAN+rVV10 single point of a slab in our DFT code, 7 runs (66 to 162 atoms): 78 to 398 s each on 16 vCPUs (AMD EPYC, Intel Xeon)."]}